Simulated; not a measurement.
{"solid": "Pd2B", "about": "A crystal that was calculated as a possible film or rival in conductors' atomic layer deposition. It may be unstable, or no solid at these temperatures. It was relaxed from a database's structure, with no shaking. No other forms were searched, so this needn't be the lowest or the usual one.", "method": "Plane-wave PAW DFT, with no Hubbard U or spin–orbit coupling. rev-vdW-DF2 made the structures, and the other functionals are single points on those. Each energy had a search for lower electronic states, and is extrapolated to no smearing. optB88-vdW is close kin to rev-vdW-DF2, so their agreement shows little, and RPBE has no dispersion, which leaves layered and molecular crystals strained or unbound. Every functional's thermal terms come from rev-vdW-DF2's harmonic phonons (by phonopy), at a fixed volume, with no electronic, magnetic or configurational entropy. Melting, sublimation and other changes of phase are ignored.", "lab_check": "This sort of solid hasn't been checked against measurements here.", "formation_in_eV_an_atom": {"from": "solid Pd and α-boron", "static_energy": {"rev-vdW-DF2": -0.259, "r²SCAN+rVV10": -0.272, "optB88-vdW": -0.24, "RPBE": -0.279}, "agreement_on_that": "The methods agree on the sign, and range over 0.04 eV an atom, or 15% of their mean.", "enthalpy_at_298_K": {"rev-vdW-DF2": -0.269, "r²SCAN+rVV10": -0.281, "optB88-vdW": -0.25, "RPBE": -0.288}, "free_energy_at_200_°C": {"rev-vdW-DF2": -0.282, "r²SCAN+rVV10": -0.295, "optB88-vdW": -0.264, "RPBE": -0.302}, "free_energy_at_300_°C": {"rev-vdW-DF2": -0.286, "r²SCAN+rVV10": -0.298, "optB88-vdW": -0.267, "RPBE": -0.305}, "free_energy_at_400_°C": {"rev-vdW-DF2": -0.29, "r²SCAN+rVV10": -0.302, "optB88-vdW": -0.271, "RPBE": -0.309}}, "in_rev-vdW-DF2": {"space_group": "Pnnm (58)", "volume_in_Å³_an_atom": 12.72, "shortest_distances_in_Å": {"B–B": 3.142, "B–Pd": 2.115, "Pd–Pd": 2.834}, "structure": {"cell": {"a_Å": 4.716, "b_Å": 5.152, "c_Å": 3.142, "alpha": 90.0, "beta": 90.0, "gamma": 90.0}, "fractional_positions": "B 0.5000 0.5000 0.5000; B 0.0000 0.0000 0.0000; Pd 0.7526 0.1561 0.5000; Pd 0.2474 0.8439 0.5000; Pd 0.7474 0.6561 0.0000; Pd 0.2526 0.3439 0.0000"}, "phonons": {"atoms_in_the_supercell": 48, "highest_in_cm⁻¹_with_no_LO–TO_splitting": 646, "zero_point_energy_in_eV_an_atom": 0.048, "entropy_at_298_K_in_J/K_a_mole_of_formula_units": 85.9}}, "doubts": ["All four functionals make solid Pd a weak ferromagnet, which the real metal isn't. The energies of formation count from that state."], "run_times": ["rev-vdW-DF2 relaxation of a crystal (6 atoms): 20 s on 16 vCPUs (Intel Xeon).", "rev-vdW-DF2 single point, with a search for lower electronic states (6 atoms): 19 s on 16 vCPUs (Intel Xeon).", "r²SCAN+rVV10 single point, with a search for lower electronic states (6 atoms): 34 s on 16 vCPUs (Intel Xeon).", "optB88-vdW single point, with a search for lower electronic states (6 atoms): 14 s on 16 vCPUs (AMD EPYC).", "RPBE single point, with a search for lower electronic states (6 atoms): 39 s on 16 vCPUs (Intel Xeon).", "rev-vdW-DF2 forces for phonopy's finite displacements, in the DFT code (48 atoms): 220 s on 16 vCPUs (Intel Xeon)."]}